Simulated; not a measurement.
{"film": "amorphous Ga–Zn oxide (Ga:Zn = 1:1)", "defect": "an added N₂ molecule", "series": "N₂ molecules in amorphous Ga–Zn oxide (Ga:Zn = 1:1), from site to site", "method": "Plane-wave PAW DFT in our DFT code, at the one k-point (¼, ¼, ¼) and at the film's own fixed lattice. r²SCAN found the structures, with the middle of a smooth cutoff at 330 eV in the searches and then at 540 eV. HSE06, DD-PBE0 and HISS are single points at those structures, at 510 eV. DD-PBE0 has 1/ε∞ = 0.306 of exact exchange, by the film's calculated ε∞, and HISS is a double range-separated hybrid. An even number of electrons was relaxed without spin, and then tested for a lower magnetic state in r²SCAN, but not in the hybrids. \"HSE06, relaxed\" is no single point, but has each structure converged again in HSE06. At each charge DFT relaxed starting structures about the site. Where a first round of those gave a form of the wanted sort, with an even number of electrons, a learned potential proposed more. The lowest form of that sort was taken, which needn't be the lowest in the cell. Where hops were searched, it then settled, step by step, into any lower minimum that it reaches with its charge kept, either over less than 0.2 eV or, if that minimum is no hop away, by a way no higher than its lowest hop. The film wasn't annealed about it. Only whole, neutral N₂ was searched. The first starts lay within about 3.5 Å of the chosen O, and were followed wherever they relaxed to. No dispersion correction was added, which would lower a molecule's energy in the film. Its turning and rattling are treated as harmonic vibrations, which is crude in a wide void. A hop moves the defect by over 1.5 Å, or changes which anions are bonded to each other. It keeps its charge all the way, and in r²SCAN has a barrier back of at least 0.15 eV. Ways on which the charge leaves for a band weren't aimed at, and don't count. A hop may only cross the void that it's in, and leaving that can take several times as much, so the lowest doesn't show how mobile it is. It starts beside its cell's widest void, so the barriers to leaving that are probably higher than those between narrower places. A hop's barrier is r²SCAN's highest saddle over the start, with no zero-point energy or correction for images. Where it has several, those within 0.1 eV of that one were tested too, and some lower ones, as where its prefactor is large. Its rate adds the waiting time over any of them that lengthens the wait by a quarter or more in some method. An untested one may still be the slowest. A rate is along that one way, and counts no time in any minimum but the start. A hop's end may fall further. A single hop may be undone, so these aren't the activation energies of diffusion. Climbing-image nudged elastic bands (NEBs) ran towards the likeliest neighbouring minima. A saddle was sought at each hump, and any that converged was relaxed down both sides, until saddles, or NEBs with no hump, joined the two ends, or a few rounds had run. The lowest hops found are given, with each sort of end in turn. Rates are from harmonic transition-state theory with quantum modes and no thermal expansion, times Skodje and Truhlar's tunnelling factor for a parabolic barrier. A prefactor is one saddle's rate divided by exp(−barrier/kT), so it includes the zero-point energy, which the barrier leaves out. Every method's rate has r²SCAN's prefactor, in which any other mode within 15 cm⁻¹ of zero counts as 15. The modes are the whole cell's, at the lower cutoff. Structures and charges are r²SCAN's. A way that was still unjoined after a few rounds of NEBs was dropped, unless those put it under every joined hop, in which case more were run. In, Ga and Zn count as bonded to O, F or N within 2.65, 2.35 and 2.5 Å, and to Cl within 0.35 more. Two anions are bonded within 2.1 Å, or 2.3 with Cl. A metal's count of O leaves out an added O₂. Its bond to O is broken or made if it passes that length by 0.15 Å on both sides.", "film's_making": "The film is modelled by 8 cubic, periodic and stoichiometric cells of 162 atoms, with no surface and no hydrogen of their own. A learned potential cooled each from a melt, at 10 K/ps from 1,900 to 700 K, at no pressure. r²SCAN relaxed the cells to zero pressure, though a cube keeps a shear stress of about 1 GPa, and aged them: it put a vacancy (neutral, and +2) or a proton at each O, or a hydride beside each metal atom, relaxed, undid that and relaxed again, and kept any form that was over 0.04 eV lower with no O–O or metal–metal bond. A wider search can still find lower ones. A sputtered or ALD film isn't made so, and its structure may differ.", "known_errors": "At 14 sites of seven such defects in two compositions, r²SCAN's search was repeated with about twice the starts and paths. Two, of F and Cl in an O's place, found lower starts and hadn't ended. Of the others' 14 lowest barriers, eight stayed within 0.05 eV, and six fell, by 3 to 23%, so a lower hop is often missed. Converged again in cells four times as large, in r²SCAN at the lower cutoff, 13 barriers moved by 0.06 eV (root mean square; 4% of their mean), and one of them by about 20%. Another, which moves 26 atoms, didn't converge there. At the same structures, 94 r²SCAN barriers, none of them O₂'s, differed in VASP by 0.05 eV (root mean square; 4% of their mean), and the oxide ion's by 9%. Against the RPA at the same structures, 131 barriers of F, Cl, N₂ and the oxide ion differed by 8% in r²SCAN, 4% in HSE06, 5% in DD-PBE0 and 14% in HISS (root mean squares, over their mean of 1.3 eV). These defects' prefactors weren't tested, and nor was the harmonic approximation.", "lab_check": "We know of no measured barrier or rate that is surely this defect's, so these values are unchecked.", "cell": {"atoms": "Ga36 Zn36 O90", "side_Å": 12.65, "film's_density_g/cm³": 5.17}, "site": "cell 8, site 145, an O that was chosen beside its cell's widest void", "charges": [{"charge": "0", "start": {"it_is": "an N₂ molecule", "bonds": ["N–N at 1.092 Å"], "its_anions": [{"atom": "N", "its_metals_(and_how_many_O_each_has)": "none", "Bader_charge_e": -0.07}, {"atom": "N", "its_metals_(and_how_many_O_each_has)": "none", "Bader_charge_e": -0.03}]}, "search": "12 relaxations at neighbouring places, 17 NEBs and 8 saddles, some of which may be the same", "hops": [{"hop": "N₂ moves to another place", "its_move_Å": 4.06, "saddles_on_the_way": 2, "film's_change": {"furthest_move": "N by 4.11 Å", "move_over_0.5_Å": "2 N, 2 Zn, 3 O and 1 Ga", "bonds_broken": "2 Zn–O", "bonds_made": "1 Ga–O and 2 Zn–O"}, "saddle": {"its_unstable_mode_moves_most": "N", "bonds": ["N–N at 1.097 Å"], "its_anions": [{"atom": "N", "its_metals_(and_how_many_O_each_has)": "none", "Bader_charge_e": -0.06}, {"atom": "N", "its_metals_(and_how_many_O_each_has)": "none", "Bader_charge_e": -0.05}], "atoms_within_3.5_Å_of_the_moving_N_xyz": "N 0.00 0.00 0.00; N 0.72 -0.47 -0.68; O 0.33 -1.61 1.93; O -0.73 2.33 -0.71; Zn 0.85 2.45 0.47; Ga -0.12 0.04 2.68; O 2.46 1.35 0.11; Ga 0.30 -2.76 0.47; O -0.81 -2.54 -0.96; Ga -0.55 1.61 -2.41; O 0.48 1.88 2.32; O 1.23 1.13 -2.65; O -1.58 0.09 -2.70; O -1.98 0.00 2.58; Ga -1.04 -1.70 -2.58", "imaginary_wavenumber_cm⁻¹": 42}, "end": {"it_is": "an N₂ molecule", "bonds": ["N–N at 1.096 Å"], "its_anions": [{"atom": "N", "its_metals_(and_how_many_O_each_has)": "none", "Bader_charge_e": -0.09}, {"atom": "N", "its_metals_(and_how_many_O_each_has)": "none", "Bader_charge_e": 0.0}]}, "end_over_the_start_eV": {"r²SCAN": 0.27, "HSE06": 0.25, "DD-PBE0": 0.22, "HISS": 0.22}, "barrier_eV": {"r²SCAN": 1.04, "HSE06": 1.05, "DD-PBE0": 1.01, "HISS": 1.02}, "barrier's_range_across_methods": {"eV": 0.04, "percent_of_their_mean": 4}, "zero-point_change_eV": 0.03, "rates": {"100 °C": {"prefactor_THz": 0.55, "log10_of_the_rate_per_second": {"r²SCAN": -2.3, "HSE06": -2.5, "DD-PBE0": -1.9, "HISS": -2.0}, "range_in_decades": 0.5}, "250 °C": {"prefactor_THz": 0.65, "log10_of_the_rate_per_second": {"r²SCAN": 1.8, "HSE06": 1.7, "DD-PBE0": 2.1, "HISS": 2.0}, "range_in_decades": 0.4}, "400 °C": {"prefactor_THz": 0.69, "log10_of_the_rate_per_second": {"r²SCAN": 4.1, "HSE06": 4.0, "DD-PBE0": 4.3, "HISS": 4.2}, "range_in_decades": 0.3}}, "notes": ["At the saddle, a run in relaxed HSE06 failed.", "At the end, relaxing in HSE06 led to another structure, with a move of 1.0 Å, so that has no value."]}], "barriers_of_the_other_hops_that_were_found,_in_r²SCAN_at_the_lower_cutoff_eV": [2.58, 3.62, 3.72, 3.9]}], "note_on_the_runs": "A run of rough relaxations has up to four, with the time of all and the steps of the longest.", "run_times": ["rough r²SCAN relaxations of a search, in our DFT code, 3 runs (164 atoms): 508 to 950 s each on 4 vCPUs (AMD EPYC, Intel Xeon).", "rough r²SCAN bands, with their saddles and descents, in our DFT code, 17 runs (164 atoms): 166 to 3,220 s each on 4 vCPUs (AMD EPYC, AMD EPYC 9755, Intel Xeon).", "r²SCAN saddle search and single point, in our DFT code (164 atoms): 327 s on 8 vCPUs (Intel Xeon 6975P-C).", "single points in HSE06, DD-PBE0, HISS, with the search for lower states, in our DFT code, 2 runs (164 atoms): 39 to 55 s each on one H100.", "r²SCAN relaxation and single point, in our DFT code (164 atoms): 261 s on 8 vCPUs (AMD EPYC 9755).", "HSE06 relaxation and single point, in our DFT code (164 atoms): 25 s on one H100.", "the whole cell's rough r²SCAN force constants, by finite differences, in our DFT code, 2 runs (164 atoms): 174 to 185 s each on one H100."]}